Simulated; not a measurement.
{"property": "how strain changes a point defect's energies", "host": "wurtzite ZnO", "formula": "ZnO", "defect": "N on a site of O paired with an interstitial Li", "symbol": "N_O–Li_i", "method": "Plane-wave PAW DFT, in a supercell of 300 sites with one k-point at Γ, Gaussian smearing of 0.01 eV and no symmetry, at 0 K and without vibrations, dispersion or spin–orbit coupling. Each charge starts from its own lowest site, structure and spin, which a search of many sites, rebonded shapes and random moves had found in r²SCAN and HSE06, without strain and with an older build. HSE06 relaxed the atoms to 0.005 eV/Å without strain, and to 0.01 at each strain of the series. DD-r²SCAN and r²SCAN each moved the atoms again, without strain. Each method has its own lattice and elastic constants, and its cutoff's middle is 510 eV in HSE06, 570 eV in DD-r²SCAN and 570 eV in r²SCAN. DD-r²SCAN is a dielectric-dependent global hybrid on r²SCAN, whose 23.1% of exact exchange is the inverse of r²SCAN's optical permittivity. Each relaxed cell was searched for lower electronic states, with an open shell's net spin held. A strained one starts from the unstrained structure and magnetic order, so another form may come lower under strain. Dipoles come from the stress less the perfect supercell's, averaged over the defect's own symmetry. Charged formation energies have Kumagai and Oba's correction, with r²SCAN's static permittivity and its slope in the strain. Their dipoles take the band edge's own slope, in place of the program's estimated offset.", "known_error": "Against measurements, and as a share of their mean size, HSE06 missed the volumes of 12 dopants in Si, Ge, GaAs and diamond by 20% on average, the pressure shifts of 16 levels in Si, Ge, GaAs and InP by 19%, and the traceless dipoles of 6 defects in Si and diamond by 26%, with every clear sign right. Most of those levels' shifts are largely the band's own. No other host was checked, and so no oxide or nitride.", "definitions": "Strain and stress are positive in tension. The conventional cell's a lies along x and its b in the plane of x and y, and tensors are listed as xx, yy, zz, yz, xz and xy. The elastic dipole is minus the formation energy's slope in the strain, with the atoms' chemical potentials fixed. The relaxation volume is that energy's slope in the pressure, where 1 Å³ is 6.24 meV/GPa. It's the crystal's change of volume at a fixed number of sites. An atom's listed neighbours are only its nearest, and may leave out bonds that are over about a tenth longer. A charged defect's values depend on where its electrons go, and have the Fermi level tied to the valence band's top unless they name the conduction band. Where a strain splits either edge, dipoles and slopes take its mean, while the series takes the highest valence state and the lowest conduction one. Under biaxial strain the crystal is a film on the named plane with a free face, and under uniaxial stress a bar along the named direction with free sides, both by linear elasticity. Slopes are for the printed orientation under each equivalent plane or direction. The series takes at each sign the one that lowers the energy most, as if the defect could turn. Each charge is oriented and turned by itself, so the difference of two charges' printed slopes needn't be a level's. The values hold only for the printed form and its copies under the host's symmetry. Any form on an unlike site or along an unlike bond (basal instead of along c, or the reverse) wasn't strained, though it can lie close in energy and have slopes of the other sign.", "notes": ["By the search it can also take the charge +4, at which it wasn't strained.", "In r²SCAN the dipole of the charge +1 has other axes than in HSE06, so that state has turned or taken another distortion."], "host_crystal": {"space_group": "P6_3mc", "a_b_c_Å": {"HSE06": [3.249, 3.249, 5.221], "DD-r²SCAN": [3.226, 3.226, 5.176], "r²SCAN": [3.236, 3.236, 5.211]}, "volume_per_atom_Å3": {"HSE06": 11.94, "DD-r²SCAN": 11.66, "r²SCAN": 11.81}, "bulk_modulus_GPa": {"HSE06": 145, "DD-r²SCAN": 158, "r²SCAN": 150}, "elastic_constants_in_HSE06_GPa": {"C11": 213, "C12": 121, "C13": 105, "C33": 219, "C44": 43, "C66": 46}, "band_gap_eV": {"HSE06": 2.52, "DD-r²SCAN": 3.41, "r²SCAN": 1.26}, "gap_under_pressure_meV_per_GPa": {"HSE06": 16.1, "DD-r²SCAN": 15.4, "r²SCAN": 10.3}, "dipole_to_add_per_unit_charge_for_the_conduction_band_in_HSE06_eV": [1.6, 1.6, 3.6, 0.0, 0.0, 0.0]}, "states": [{"charge": 1, "net_spin_μB": 1, "structure_in_HSE06": {"point_group_within_0.04_Å": "m", "in_words": "One Li lies between the sites, with 3 O at 1.92 to 1.94 Å and 6 Zn at 2.40 to 2.48 Å. One N has 3 Zn at 1.97 to 1.99 Å and 1 Zn at 2.19 Å, and lies on a site of O, which in the perfect crystal has 4 neighbours at a mean 1.98 Å. The largest moments, in μB, are 0.65 on N.", "nearest_atoms_Å": ["N 0.78 0.45 -0.86", "Li -0.78 -0.45 0.86", "O -0.80 1.33 1.59", "O 0.75 -1.36 1.59", "O -2.33 -1.35 1.58", "Zn -0.81 1.55 -0.48", "Zn 0.93 -1.48 -0.48", "Zn 2.46 1.42 -0.42", "Zn 0.86 0.50 -3.05", "Zn -2.52 -1.46 -0.47", "Zn 0.92 0.53 2.33", "Zn -2.51 0.53 2.33", "Zn -0.80 -2.44 2.33"]}, "Bader_charges_and_volumes_in_HSE06": "Li +0.87 e and 2.7 Å³; N -1.23 e and 14.5 Å³; the perfect host's O -1.31 e and 13.4 Å³; the perfect host's Zn +1.31 e and 10.4 Å³", "elastic_dipole_eV": {"HSE06": [8.1, 8.2, 4.5, -0.2, -0.4, 0.0], "DD-r²SCAN": [8.6, 8.6, 4.6, -0.4, -0.6, 0.0], "r²SCAN": [5.1, 6.3, 6.4, 0.4, 0.7, -1.1]}, "relaxation_volume_Å3": {"HSE06": 7.6, "DD-r²SCAN": 7.3, "r²SCAN": 6.4}, "relaxation_volume_with_the_Fermi_level_at_the_conduction_band_Å3": {"HSE06": 10.1, "DD-r²SCAN": 9.7, "r²SCAN": 8.0}, "slopes_of_the_formation_energy": {"meV_per_%_of_biaxial_strain": {"(0 0 1)": {"HSE06": -120, "DD-r²SCAN": -124, "r²SCAN": -49}}, "meV_per_%_of_strain_under_uniaxial_stress": {"[1 0 0], [1 1 0]": {"HSE06": -33, "DD-r²SCAN": -34, "r²SCAN": -4}, "[0 1 0]": {"HSE06": -35, "DD-r²SCAN": -35, "r²SCAN": -31}}}}, {"charge": 0, "net_spin_μB": 0, "structure_in_HSE06": {"point_group_within_0.1_Å": "m", "in_words": "One N has 1 Li at 1.92 Å and 4 Zn at 1.95 to 1.96 Å, and lies on a site of O, which in the perfect crystal has 4 neighbours at a mean 1.98 Å. One Li lies between the sites, with 2 O at 1.90 Å, 1 N at 1.92 Å and 6 Zn at 2.40 to 2.44 Å.", "nearest_atoms_Å": ["N 0.00 -0.91 0.31", "Li 0.00 0.91 -0.31", "O 1.55 1.82 0.29", "O -1.55 1.82 0.29", "Zn 1.66 -0.18 1.03", "Zn -1.66 -0.18 1.03", "Zn 0.00 -2.76 0.92", "Zn 0.00 -1.10 -1.64", "Zn 0.00 2.89 1.04", "Zn 1.72 1.87 -1.75", "Zn -1.72 1.87 -1.75"]}, "Bader_charges_and_volumes_in_HSE06": "N -1.63 e and 14.0 Å³; Li +0.86 e and 2.7 Å³", "elastic_dipole_eV": {"HSE06": [4.8, 5.4, 5.5, -0.4, 0.0, 0.0], "DD-r²SCAN": [5.1, 5.6, 5.6, -0.4, 0.0, 0.0], "r²SCAN": [4.9, 5.4, 5.4, -0.4, 0.0, 0.0]}, "relaxation_volume_Å3": {"HSE06": 5.8, "DD-r²SCAN": 5.5, "r²SCAN": 5.6}, "slopes_of_the_formation_energy": {"meV_per_%_of_biaxial_strain": {"(0 0 1)": {"HSE06": -49, "DD-r²SCAN": -49, "r²SCAN": -48}}, "meV_per_%_of_strain_under_uniaxial_stress": {"[1 0 0]": {"HSE06": -9, "DD-r²SCAN": -10, "r²SCAN": -9}, "[1 1 0], [0 1 0]": {"HSE06": -16, "DD-r²SCAN": -16, "r²SCAN": -15}}}}], "levels": [{"transition": "(+1/0)", "above_the_valence_band_eV": {"HSE06": 0.83, "DD-r²SCAN": 1.35, "r²SCAN": 0.12}, "growth_of_its_distance_from_the_valence_band_meV_per_GPa": {"HSE06": -11, "DD-r²SCAN": -11, "r²SCAN": -5}, "growth_of_its_distance_from_the_conduction_band_meV_per_GPa": {"HSE06": 27, "DD-r²SCAN": 26, "r²SCAN": 15}}], "agreement_of_the_methods": "Each of the defect's volumes and slopes has 3 methods. Of the 11 that aren't close to zero, they agree on every sign, and their range is a median 16% of the largest size. They agree on the order of the charges' volumes.", "series_in_HSE06": {"hydrostatic_pressure": {"volume_change_%": [-1.5, 0.0, 1.5], "pressure_GPa": [2.25, 0.0, -2.1], "band_gap_eV": [2.559, 2.524, 2.489], "charge_+1": {"change_in_formation_energy_meV": [100, 0, -103], "the_same_at_the_conduction_band_meV": [135, 0, -138], "mean_distance_from_Li_to_its_3_nearest_O_Å": [1.931, 1.927, 1.927], "mean_distance_from_N_to_its_4_nearest_Zn_Å": [2.013, 2.03, 2.046]}, "charge_0": {"change_in_formation_energy_meV": [79, 0, -78], "mean_distance_from_N_to_its_1_nearest_Li_Å": [1.916, 1.922, 1.927], "mean_distance_from_Li_to_its_2_nearest_O_Å": [1.9, 1.901, 1.902]}, "(+1/0)_above_the_valence_band_eV": [0.812, 0.859]}, "biaxial_strain_on_(0 0 1)": {"strain_%": [-2.0, -1.0, 0.0, 1.0, 2.0], "stress_GPa": [-4.88, -2.39, 0.0, 2.27, 4.43], "volume_change_per_unit_strain": 1.04, "band_gap_eV": [2.508, 2.519, 2.524, 2.523, 2.516], "rise_of_the_valence_top_beyond_its_mean_slope_meV": [2, 1, 0, 1, 3], "charge_+1": {"change_in_formation_energy_meV": [148, 94, 0, -118, -232], "the_same_at_the_conduction_band_meV": [132, 89, 0, -119, -240], "mean_distance_from_Li_to_its_3_nearest_O_Å": [1.892, 1.916, 1.927, 1.944, 1.961], "mean_distance_from_N_to_its_4_nearest_Zn_Å": [1.99, 2.008, 2.03, 2.04, 2.051]}, "charge_0": {"change_in_formation_energy_meV": [102, 50, 0, -48, -94], "mean_distance_from_N_to_its_1_nearest_Li_Å": [1.893, 1.908, 1.922, 1.937, 1.952], "mean_distance_from_Li_to_its_2_nearest_O_Å": [1.869, 1.884, 1.901, 1.916, 1.931]}}, "uniaxial_stress_along_[1 0 0]_unless_another_is_named": {"strain_%": [-1.0, 0.0, 1.0], "stress_GPa": [-1.33, 0.0, 1.3], "volume_change_per_unit_strain": 0.29, "band_gap_eV": [2.506, 2.524, 2.507], "rise_of_the_valence_top_beyond_its_mean_slope_meV": [17, 0, 16], "charge_+1": {"direction": ["[1 0 0]", null, "[0 1 0]"], "change_in_formation_energy_meV": [48, 0, -18], "the_same_at_the_conduction_band_meV": [30, 0, -35], "mean_distance_from_Li_to_its_3_nearest_O_Å": [1.93, 1.927, 1.932], "mean_distance_from_N_to_its_4_nearest_Zn_Å": [2.019, 2.03, 2.034]}, "charge_0": {"direction": ["[1 0 0]", null, "[1 1 0]"], "change_in_formation_energy_meV": [10, 0, -15], "mean_distance_from_N_to_its_1_nearest_Li_Å": [1.921, 1.922, 1.928], "mean_distance_from_Li_to_its_2_nearest_O_Å": [1.893, 1.901, 1.904]}}}, "run_times": ["HSE06 relaxation and search for lower states of the perfect supercell, in the DFT code (300 atoms): 42 s on one H200.", "HSE06 relaxation and search for lower states, in the DFT code, 2 runs (301 atoms): 62 to 80 s each on one H100.", "HSE06 relaxations and searches for lower states under strain of the perfect supercell, in the DFT code, 5 runs (300 atoms): 83 to 149 s each on one H200.", "HSE06 relaxations and searches for lower states under strain, in the DFT code, 2 runs (301 atoms): 400 to 610 s each on one H100.", "DD-r²SCAN relaxation and search for lower states of the perfect supercell, in the DFT code (300 atoms): 66 s on one H200.", "DD-r²SCAN relaxation and search for lower states, in the DFT code, 2 runs (301 atoms): 70 to 109 s each on one H100.", "r²SCAN relaxation and search for lower states of the perfect supercell, in the DFT code (300 atoms): 86 s on 32 vCPUs (AMD EPYC).", "r²SCAN relaxation and search for lower states, in the DFT code, 2 runs (301 atoms): 134 to 706 s each on 32 vCPUs (AMD EPYC 9755)."]}